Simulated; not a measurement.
{"series": "The (100) films of RuAl (CsCl type) with both faces ending in Al, with H on the upper face", "what_changes": "the thickness", "about": "These values are gathered from the members' own records, and the series may have further members that aren't given here. A pair of members is compared in the methods that have both. The methods disagree on it if two put it in opposite orders, each by more than any stated margin, and it's otherwise too close to tell if one is within that margin. Signs are counted likewise. A percentage is null where the mean size is within the margin. Agreement between methods doesn't show that they're right.", "quantities": [{"quantity": "the ballistic conductance per area along [010], in 1/(fΩ m²)", "methods_and_checks": ["Plane-wave DFT in VASP, for perfect, free-standing cuts through the crystal, relaxed in r²SCAN, and scaled to each other method's lattice. The cover has one atom in every 2 repeats of the bare film, or 5.6 per nm². It's perfectly ordered, so it changes the bands but scatters nothing. Its atoms lie 4.2 Å apart, in rows that are 4.2 Å apart and run at 45° to [010] and 0° to [011]. Sizes are nominal. The ballistic conductance counts the open channels at 300 K, and isn't a resistivity. It hasn't been checked against measurements."], "members": [{"member": "0.75 nm, of Al6Ru4H", "r²SCAN": 0.503, "PBEsol": 0.511, "RPBE": 0.492}, {"member": "1.04 nm, of Al8Ru6H", "r²SCAN": 0.763, "PBEsol": 0.791, "RPBE": 0.76}], "agreement": {"margin": 0.04, "all methods": {"on_each_member's_sign": {"agree": 2, "disagree": 0}, "on_each_pair's_order": {"agree": 1, "disagree": 0}}, "PBEsol against r²SCAN": {"on_each_member's_sign": {"agree": 2, "disagree": 0}, "on_each_pair's_order": {"agree": 1, "disagree": 0}, "mean_difference": 0.018, "mean_absolute_difference_as_percent_of_the_mean_size": 2.8, "mean_absolute_difference_in_changes_between_members_as_percent_of_their_mean_size": 7.7}, "RPBE against r²SCAN": {"on_each_member's_sign": {"agree": 2, "disagree": 0}, "on_each_pair's_order": {"agree": 1, "disagree": 0}, "mean_difference": -0.007, "mean_absolute_difference_as_percent_of_the_mean_size": 1.1, "mean_absolute_difference_in_changes_between_members_as_percent_of_their_mean_size": 3.1}}}, {"quantity": "the ballistic conductance per area along [011], in 1/(fΩ m²)", "methods_and_checks": ["Plane-wave DFT in VASP, for perfect, free-standing cuts through the crystal, relaxed in r²SCAN, and scaled to each other method's lattice. The cover has one atom in every 2 repeats of the bare film, or 5.6 per nm². It's perfectly ordered, so it changes the bands but scatters nothing. Its atoms lie 4.2 Å apart, in rows that are 4.2 Å apart and run at 45° to [010] and 0° to [011]. Sizes are nominal. The ballistic conductance counts the open channels at 300 K, and isn't a resistivity. It hasn't been checked against measurements."], "members": [{"member": "0.75 nm, of Al6Ru4H", "r²SCAN": 0.547, "PBEsol": 0.552, "RPBE": 0.532}, {"member": "1.04 nm, of Al8Ru6H", "r²SCAN": 0.783, "PBEsol": 0.808, "RPBE": 0.777}], "agreement": {"margin": 0.04, "all methods": {"on_each_member's_sign": {"agree": 2, "disagree": 0}, "on_each_pair's_order": {"agree": 1, "disagree": 0}}, "PBEsol against r²SCAN": {"on_each_member's_sign": {"agree": 2, "disagree": 0}, "on_each_pair's_order": {"agree": 1, "disagree": 0}, "mean_difference": 0.015, "mean_absolute_difference_as_percent_of_the_mean_size": 2.3, "mean_absolute_difference_in_changes_between_members_as_percent_of_their_mean_size": 8.5}, "RPBE against r²SCAN": {"on_each_member's_sign": {"agree": 2, "disagree": 0}, "on_each_pair's_order": {"agree": 1, "disagree": 0}, "mean_difference": -0.0105, "mean_absolute_difference_as_percent_of_the_mean_size": 1.6, "mean_absolute_difference_in_changes_between_members_as_percent_of_their_mean_size": 3.8}}}, {"quantity": "the adsorption energy over half a molecule, in eV", "methods_and_checks": ["Plane-wave DFT in VASP, for perfect, free-standing cuts through the crystal, relaxed in r²SCAN, and scaled to each other method's lattice. The cover has one atom in every 2 repeats of the bare film, or 5.6 per nm². It's perfectly ordered, so it changes the bands but scatters nothing. Its atoms lie 4.2 Å apart, in rows that are 4.2 Å apart and run at 45° to [010] and 0° to [011]. Sizes are nominal. The ballistic conductance counts the open channels at 300 K, and isn't a resistivity. It hasn't been checked against measurements."], "members": [{"member": "0.75 nm, of Al6Ru4H", "r²SCAN": -0.03, "PBEsol": -0.07, "RPBE": -0.01}, {"member": "1.04 nm, of Al8Ru6H", "r²SCAN": -0.0, "PBEsol": -0.04, "RPBE": 0.01}], "agreement": {"margin": 0.03, "all methods": {"on_each_member's_sign": {"agree": 0, "disagree": 0, "too_close_to_tell": 2}, "on_each_pair's_order": {"agree": 0, "disagree": 0, "too_close_to_tell": 1}}, "PBEsol against r²SCAN": {"on_each_member's_sign": {"agree": 0, "disagree": 0, "too_close_to_tell": 2}, "on_each_pair's_order": {"agree": 0, "disagree": 0, "too_close_to_tell": 1}, "mean_difference": -0.04, "mean_absolute_difference_as_percent_of_the_mean_size": null, "mean_absolute_difference_in_changes_between_members_as_percent_of_their_mean_size": null}, "RPBE against r²SCAN": {"on_each_member's_sign": {"agree": 0, "disagree": 0, "too_close_to_tell": 2}, "on_each_pair's_order": {"agree": 0, "disagree": 0, "too_close_to_tell": 1}, "mean_difference": 0.015, "mean_absolute_difference_as_percent_of_the_mean_size": null, "mean_absolute_difference_in_changes_between_members_as_percent_of_their_mean_size": null}}}]}